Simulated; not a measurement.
{"material": "P-43m Cu₃NbSe₄(100) on P4/nmm LaSF(001)", "family": "junctions of semiconductors and insulators", "design": {"substrate": "LaSF", "film": "Cu3NbSe4", "fit": 1}, "method": "One abrupt interface between two stoichiometric slabs in vacuum, at 0 K, with the film strained to the substrate. Indices are on the axes of each space group's standard setting. Each crystal was relaxed beforehand in r²SCAN+rVV10 in VASP. The learned potential PET-MAD ranked its faces and endings, and with D3 chose the arrangement, and but for magnetic metals and some other magnets set the film's thinning and inner displacements and each slab's far face, which DFT holds as they are. r²SCAN+rVV10 in our DFT code (PAW, 480 eV, dipole correction) relaxed up to 6 Å on each side of the interface, and the same atoms of each slab alone, for up to three pairs of endings. The values are those of the pair with the highest work of separation less the cost of its two cuts, which is the potential's less what the bare slabs gain in DFT. That pair's bare film is then compared, by its shape, with a table, made once beforehand, of the substrates that this library's calculations relaxed for the same cut of its face. Here the most like of them lies clearly above the lowest in a cell that tiles this one, of those with no more paired anions. So the film is also started from that lowest slab, strained to fit, and relaxed and run in the same way as the search's. It ends 0.20 J/m² lower, so the work of separation, the film's bare levels and the dipole are that film's. The field that carries the film's band edges to the interface in the joined cell is still fitted with the search's own film. Band edges are those of the unstrained bulk crystals in HSE06, plus any spin–orbit shift, lined up by the atoms' potentials in each slab's middle, and followed to the interface along any field there. The spin–orbit shifts of LaSF and Cu₃NbSe₄ are from r²SCAN in VASP.", "check_against_measurements": {"summary": "The valence offsets were compared with published measurements on 103 pairs, whatever face was measured, and the conduction offsets on 40, many of them derived from measured gaps. They were 0.91 and 0.93 eV off (root mean square). Half of the valence offsets were within 0.38 eV, but 19 missed by over 1 eV, and the worst by 3.9 eV. Sorted afterwards, those with a face that is said to be made neutral by a partly filled plane, or with a warning of a field, did no better than predicting no change, and those with a gap of over 6 eV were about 1.2 eV off. The work and the dipole are unchecked. About a fifth of the library was added after this comparison: most of its magnets, ordered alloys and semimetals, every crystal of over 24 atoms, and those with Pr, Nd or a noble gas.", "properties": {"valence offset": {"bar": "missed, with a mean error in a change of 0.92 eV, against a bar of 0.35 and 1.76 for predicting no change", "least_change_taken_as_resolved": "0.95 eV"}, "conduction offset": {"bar": "missed, with a mean error in a change of 0.70 eV, against a bar of 0.35 and 1.42 for predicting no change", "least_change_taken_as_resolved": "0.95 eV"}}}, "warnings": ["Nothing tests how far the two crystals would react in time, or whether this interface could be grown. Other faces, endings or oxygen contents can give very different values."], "caution": "Some of these results are doubtful; see the notes after them.", "substrate": {"formula": "LaSF", "space_group": "P4/nmm", "lattice_lengths_A": [4.039, 4.039, 6.932], "face": "(001)", "cells_in_the_ending": 1, "outer_planes_before_relaxing": "S, La at 0.8 Å, F₂ at 2.4 Å", "on_the_relaxed_bare_face": "each element's outermost atom lies at a depth of 0.0 Å for S, 0.9 Å for La and 2.5 Å for F", "hse06_gap_eV": 2.35, "r2scan_rvv10_gap_without_spin_orbit_coupling_eV": 1.82, "spin_orbit_coupling_included": true, "bare_ionisation_energy_eV": 7.01, "bare_electron_affinity_eV": 4.66}, "film": {"formula": "Cu3NbSe4", "space_group": "P-43m", "lattice_lengths_A": [5.622, 5.622, 5.622], "face": "(100)", "cells_in_the_ending": 2, "outer_planes_before_relaxing": "Cu, Se₄ at 1.4 Å, Cu₄Nb₂ at 2.8 Å", "on_the_relaxed_bare_face": "each element's outermost atom lies at a depth of 0.0 Å for Se, 1.3 Å for Cu and 1.4 Å for Nb", "note": "The lattice lengths are the unstrained crystal's, and the bare levels the strained film's.", "hse06_gap_eV": 2.15, "r2scan_rvv10_gap_without_spin_orbit_coupling_eV": 1.51, "spin_orbit_coupling_included": true, "bare_ionisation_energy_eV": 6.16, "bare_electron_affinity_eV": 4.01}, "fit": "2 cells of Cu₃NbSe₄(100) on 4 of LaSF(001), with [011] along [100], in 65.2 Å² and 136 atoms; the film is strained by +1.6% and +1.6% in the plane and −0.5% along its normal", "values": {"valence_offset_eV": 1.13, "conduction_offset_eV": 0.93, "work_of_separation_J_per_m2": 0.69, "shortest_distance_across_A": 2.33, "interface_dipole_eV": 0.28, "alignment": "staggered (type II), with the lower conduction edge in LaSF and the higher valence edge in Cu₃NbSe₄"}, "standard_errors": {}, "definitions": {"valence_offset_eV": "The film's valence edge less the substrate's.", "conduction_offset_eV": "The film's conduction edge less the substrate's.", "work_of_separation_J_per_m2": "The energy to part the interface into two relaxed slabs, with the film still strained.", "shortest_distance_across_A": "The shortest distance between an atom of the substrate and one of the film.", "interface_dipole_eV": "How far joining raises the film's levels against the substrate's, from where a common vacuum level puts them."}, "search": ["the learned potential PET-MAD, with D3's dispersion, relaxed 32 placings, and has a work of separation of 0.93 J/m² for this one, against its own bare slabs", "LaSF ends, before relaxing and in one cell of its face, in S, La at 0.8 Å, F₂ at 2.4 Å", "Cu₃NbSe₄(100) is made neutral by a partly filled outer plane, and ends, before relaxing and in 2 cells of its face, in Cu, Se₄ at 1.4 Å, Cu₄Nb₂ at 2.8 Å"], "other_endings": [], "bonding": "shortest distance across 2.33 Å (Cu–S, the film's atom first); contacts within 1.17 times their covalent radii and 0.7 Å of both atoms' shortest: Cu–S 3.1 per nm² at 2.33 Å, Se–La 6.1 per nm² at 3.36–3.61 Å", "structure": {"cell_A": [[8.077, 0.0, 0.0], [0.0, 8.077, 0.0], [0.0, 0.0, 56.0]], "symbols": "S La F F La S S La F F La S S La F F La S S La F F La S S La F F La S S La F F La S S La F F La S S La F F La S S La F F La S S La F F La S S La F F La S S La F F La S Cu Se Se Se Se Cu Cu Nb Cu Cu Nb Se Se Se Se Cu Cu Se Se Se Se Cu Cu Nb Cu Cu Nb Se Se Se Se Cu Cu Se Se Se Se Cu Cu Nb Cu Cu Nb Se Se Se Se Cu Cu Se Se Se Se Cu Cu Nb Cu Cu Nb Se Se Se Se Cu", "substrate_atoms": 72, "positions_from_the_learned_potential_A": [[2.02, 0.0, 6.96], [0.0, 2.01, 7.85], [0.01, 8.07, 9.47], [2.02, 2.02, 9.47], [2.02, 8.08, 11.08], [0.0, 2.02, 11.9], [2.02, 0.0, 14.0], [0.0, 2.02, 14.83], [0.0, 0.0, 16.42], [2.02, 2.02, 16.42], [2.02, 0.0, 18.01], [0.0, 2.02, 18.83], [2.02, 0.0, 20.94], [0.0, 2.0, 21.75], [0.0, 8.07, 23.38], [2.03, 1.99, 23.36], [1.98, 0.0, 25.05], [8.08, 2.03, 25.81], [2.02, 4.04, 6.96], [0.0, 6.05, 7.85], [0.01, 4.03, 9.47], [2.02, 6.05, 9.47], [2.02, 4.04, 11.08], [0.0, 6.06, 11.9], [2.02, 4.04, 14.0], [0.0, 6.06, 14.83], [0.0, 4.04, 16.42], [2.02, 6.06, 16.42], [2.02, 4.04, 18.01], [0.0, 6.06, 18.83], [2.02, 4.04, 20.94], [0.0, 6.07, 21.75], [0.0, 4.04, 23.3], [2.03, 6.08, 23.36], [1.97, 4.04, 24.89], [0.0, 6.04, 25.81], [6.06, 0.0, 6.96], [4.04, 2.01, 7.85], [4.04, 8.07, 9.47], [6.06, 2.02, 9.47], [6.06, 8.08, 11.08], [4.04, 2.02, 11.9], [6.06, 0.0, 14.0], [4.04, 2.02, 14.83], [4.04, 0.0, 16.42], [6.06, 2.02, 16.42], [6.06, 0.0, 18.01], [4.04, 2.02, 18.83], [6.06, 0.0, 20.94], [4.04, 2.01, 21.77], [4.04, 8.07, 23.47], [6.06, 1.99, 23.36], [6.11, 8.07, 25.06], [4.04, 2.12, 25.85], [6.06, 4.04, 6.96], [4.04, 6.05, 7.85], [4.04, 4.03, 9.47], [6.06, 6.05, 9.47], [6.06, 4.04, 11.08], [4.04, 6.06, 11.9], [6.06, 4.04, 14.0], [4.04, 6.06, 14.83], [4.04, 4.04, 16.42], [6.06, 6.06, 16.42], [6.06, 4.04, 18.01], [4.04, 6.06, 18.83], [6.06, 4.04, 20.94], [4.04, 6.06, 21.77], [4.04, 4.04, 23.34], [6.06, 6.08, 23.36], [6.11, 4.03, 24.89], [4.04, 5.96, 25.85], [8.06, 0.0, 49.04], [0.01, 6.04, 47.9], [0.0, 2.04, 47.9], [4.04, 1.99, 47.91], [4.04, 6.08, 47.91], [6.02, 6.08, 46.52], [2.07, 6.08, 46.51], [0.0, 8.08, 46.47], [2.07, 1.99, 46.52], [6.01, 1.99, 46.51], [4.04, 4.04, 46.61], [2.01, 8.08, 45.1], [6.07, 8.07, 45.1], [6.03, 4.04, 45.16], [2.05, 4.04, 45.16], [8.08, 8.08, 43.74], [4.04, 4.04, 43.74], [0.01, 6.07, 42.34], [8.07, 2.01, 42.35], [4.04, 2.03, 42.34], [4.03, 6.05, 42.35], [6.06, 6.06, 40.95], [2.02, 6.06, 40.94], [0.0, 8.08, 40.95], [2.02, 2.02, 40.95], [6.06, 2.02, 40.94], [4.04, 4.04, 40.95], [2.01, 0.01, 39.54], [6.07, 8.07, 39.55], [6.05, 4.05, 39.54], [2.04, 4.04, 39.55], [8.08, 8.08, 38.15], [4.04, 4.04, 38.15], [0.01, 6.07, 36.75], [8.07, 2.01, 36.75], [4.04, 2.03, 36.75], [4.03, 6.05, 36.75], [6.06, 6.06, 35.36], [2.02, 6.06, 35.35], [0.0, 8.08, 35.35], [2.02, 2.02, 35.36], [6.06, 2.02, 35.35], [4.04, 4.04, 35.35], [2.01, 0.01, 33.95], [6.07, 8.07, 33.95], [6.05, 4.05, 33.95], [2.04, 4.04, 33.95], [0.0, 0.0, 32.53], [4.04, 4.04, 32.59], [0.0, 6.1, 31.13], [0.0, 1.98, 31.13], [4.04, 2.02, 31.23], [4.04, 6.06, 31.23], [6.03, 6.1, 29.8], [2.05, 6.1, 29.8], [0.0, 0.0, 29.67], [2.06, 1.98, 29.8], [6.03, 1.98, 29.8], [4.04, 4.04, 29.85], [2.09, 0.0, 28.39], [6.0, 0.0, 28.39], [6.08, 4.04, 28.47], [2.0, 4.04, 28.47], [4.04, 4.04, 27.16]], "relaxed_positions_A": [[2.02, 0.0, 6.96], [0.0, 2.01, 7.85], [0.01, 8.07, 9.47], [2.02, 2.02, 9.47], [2.02, 8.08, 11.08], [0.0, 2.02, 11.9], [2.02, 0.0, 14.0], [0.0, 2.02, 14.83], [0.0, 0.0, 16.42], [2.02, 2.02, 16.42], [2.02, 0.0, 18.01], [0.0, 2.02, 18.83], [2.02, 0.0, 20.94], [0.0, 2.0, 21.76], [0.0, 8.08, 23.37], [2.02, 1.99, 23.35], [1.99, 0.0, 25.03], [8.08, 2.04, 25.81], [2.02, 4.04, 6.96], [0.0, 6.05, 7.85], [0.01, 4.03, 9.47], [2.02, 6.05, 9.47], [2.02, 4.04, 11.08], [0.0, 6.06, 11.9], [2.02, 4.04, 14.0], [0.0, 6.06, 14.83], [0.0, 4.04, 16.42], [2.02, 6.06, 16.42], [2.02, 4.04, 18.01], [0.0, 6.06, 18.83], [2.02, 4.04, 20.94], [0.0, 6.07, 21.76], [0.0, 4.04, 23.3], [2.02, 6.08, 23.35], [1.98, 4.04, 24.86], [0.0, 6.04, 25.81], [6.06, 0.0, 6.96], [4.04, 2.01, 7.85], [4.04, 8.07, 9.47], [6.06, 2.02, 9.47], [6.06, 8.08, 11.08], [4.04, 2.02, 11.9], [6.06, 0.0, 14.0], [4.04, 2.02, 14.83], [4.04, 0.0, 16.42], [6.06, 2.02, 16.42], [6.06, 0.0, 18.01], [4.04, 2.02, 18.83], [6.06, 0.0, 20.94], [4.04, 2.01, 21.77], [4.04, 8.08, 23.45], [6.06, 1.99, 23.35], [6.1, 8.08, 25.04], [4.04, 2.1, 25.84], [6.06, 4.04, 6.96], [4.04, 6.05, 7.85], [4.04, 4.03, 9.47], [6.06, 6.05, 9.47], [6.06, 4.04, 11.08], [4.04, 6.06, 11.9], [6.06, 4.04, 14.0], [4.04, 6.06, 14.83], [4.04, 4.04, 16.42], [6.06, 6.06, 16.42], [6.06, 4.04, 18.01], [4.04, 6.06, 18.83], [6.06, 4.04, 20.94], [4.04, 6.07, 21.77], [4.04, 4.04, 23.32], [6.06, 6.08, 23.35], [6.1, 4.04, 24.86], [4.04, 5.97, 25.84], [8.07, 0.0, 49.04], [0.01, 6.04, 47.9], [0.0, 2.04, 47.9], [4.04, 1.99, 47.92], [4.04, 6.08, 47.91], [6.02, 6.08, 46.52], [2.07, 6.08, 46.51], [0.01, 8.08, 46.47], [2.07, 1.99, 46.52], [6.02, 1.99, 46.51], [4.04, 4.04, 46.61], [2.01, 8.08, 45.1], [6.07, 8.07, 45.1], [6.03, 4.04, 45.16], [2.05, 4.04, 45.17], [8.08, 8.08, 43.74], [4.04, 4.04, 43.74], [0.01, 6.07, 42.35], [8.07, 2.01, 42.35], [4.05, 2.03, 42.35], [4.03, 6.05, 42.35], [6.06, 6.06, 40.96], [2.02, 6.06, 40.94], [0.0, 8.08, 40.95], [2.02, 2.02, 40.96], [6.06, 2.02, 40.94], [4.04, 4.04, 40.95], [2.01, 0.01, 39.55], [6.07, 8.07, 39.55], [6.05, 4.05, 39.55], [2.04, 4.04, 39.55], [8.08, 8.08, 38.15], [4.04, 4.04, 38.15], [0.01, 6.07, 36.75], [8.07, 2.01, 36.75], [4.05, 2.03, 36.75], [4.03, 6.05, 36.75], [6.06, 6.06, 35.36], [2.02, 6.06, 35.35], [0.0, 8.08, 35.35], [2.02, 2.02, 35.36], [6.06, 2.02, 35.35], [4.04, 4.04, 35.35], [2.01, 0.01, 33.95], [6.07, 8.07, 33.95], [6.05, 4.05, 33.95], [2.04, 4.04, 33.95], [0.0, 0.0, 32.52], [4.04, 4.04, 32.59], [0.0, 6.1, 31.12], [0.0, 1.98, 31.12], [4.04, 2.02, 31.23], [4.04, 6.07, 31.23], [6.03, 6.1, 29.79], [2.06, 6.1, 29.79], [0.0, 0.0, 29.66], [2.06, 1.98, 29.79], [6.03, 1.98, 29.79], [4.04, 4.04, 29.86], [2.09, 0.0, 28.39], [5.99, 0.0, 28.39], [6.07, 4.04, 28.47], [2.02, 4.04, 28.47], [4.04, 4.04, 27.14]], "largest_force_eV_per_A": 0.027}, "notes_on_the_results": {"warnings": ["Cu₃NbSe₄'s bare levels, and so the dipole, are those of its partly filled plane, and may be far from a real surface's. So may the line-up, where the crystals hardly bond.", "Alone, the slab of Cu₃NbSe₄ has rearranged, moving an atom of Cu by 4.0 Å. Its bare levels are that slab's, and the work is measured against it.", "The joined cell is the search's own, and wasn't started again from the lower bare film, so it may not be the lowest. A lower one would have a higher work, and could have another line-up and dipole.", "The comparison with measurements had each search's own bare slabs and joined cell, so it doesn't test a work that is found this way."]}, "run_times": ["structure search with the learned potential PET-MAD and D3 (136 atoms): 167 s on 16 vCPUs (AMD EPYC).", "r²SCAN+rVV10 potentials and edges of a bulk crystal in our DFT code, 2 runs (6 to 8 atoms): 6 to 9 s each on 16 vCPUs (AMD EPYC, Intel Xeon).", "HSE06 band edges of a bulk crystal in our DFT code, 2 runs (6 to 8 atoms): 19 to 23 s each on 16 vCPUs (AMD EPYC, Intel Xeon).", "r²SCAN+rVV10 relaxation of a slab in our DFT code, 3 runs (64 to 136 atoms): 26 to 260 s each on 16 vCPUs (AMD EPYC, Intel Xeon).", "r²SCAN+rVV10 single point of a slab in our DFT code, 3 runs (64 to 136 atoms): 25 to 772 s each on 16 vCPUs (AMD EPYC, Intel Xeon).", "r²SCAN+rVV10 relaxation of the film that starts from the table's slab in our DFT code (64 atoms): 79 s on 16 vCPUs (Intel Xeon).", "r²SCAN+rVV10 single point of the film that starts from the table's slab in our DFT code (64 atoms): 138 s on 16 vCPUs (Intel Xeon).", "HSE06 band edges of LaSF, at listed points and over the zone, in our DFT code (6 atoms): 13 s on 16 vCPUs (Intel Xeon).", "HSE06 band edges of Cu₃NbSe₄, at listed points and over the zone, in our DFT code (8 atoms): 19 s on 16 vCPUs (AMD EPYC)."]}